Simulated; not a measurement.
{"material": "amorphous Al₆₇Si₃₃ oxide", "family": "silicate, aluminate and oxynitride glasses", "design": {"Al": 67, "Mg": 0, "Sr": 0, "La": 0, "Y": 0, "Sc": 0, "Ta": 0, "Ti": 0, "nitrogen": 0}, "nominal_atomic_percent": {"Al": 25.14, "Si": 12.38, "O": 62.48}, "method": "One small cell of this glass, which a learned potential quenched from the melt. r²SCAN in the DFT code relaxed the atoms without spin, in a cell whose volume the potential had set, and HSE06 was run on the result. A gap lies between a cell's highest filled and lowest empty levels at Γ, so tail and defect states count. The formation energy is from the elements' crystals and O₂ and N₂ molecules, with no correction. The quench is many orders of magnitude faster than any real melt's, and the glass has no hydrogen or pores, so a deposited film may be denser or lighter. This composition may crystallise or unmix when it is really melted.", "check_against_measurements": "None of these values has been checked against measurements.", "atoms_in_the_cell": {"Al": 20, "O": 50, "Si": 10}, "shows_crystalline_order": false, "formation_energy_ev_per_atom": -3.039, "r2scan_gap_ev": 4.949, "hse06_gap_ev": 6.034, "relaxation": {"converged": true, "steps": 6, "energy_change_ev": -0.058, "largest_force_left_ev_per_angstrom": 0.034}, "structure_from_the_learned_potential": {"cubic_cell_side_angstrom": 10.068, "positions_angstrom": {"Al": [[9.122, 1.376, 1.355], [1.237, 8.583, 9.002], [1.648, 4.683, 8.922], [9.601, 9.29, 3.629], [1.365, 1.666, 9.056], [3.645, 3.398, 0.904], [5.779, 8.464, 4.449], [3.09, 6.303, 4.14], [0.834, 6.869, 6.508], [0.661, 2.716, 6.589], [9.049, 8.174, 1.112], [3.955, 8.502, 2.553], [3.153, 0.478, 0.601], [6.404, 0.001, 1.292], [7.27, 2.297, 3.63], [6.513, 4.302, 9.794], [0.135, 6.244, 3.634], [7.431, 4.853, 2.859], [5.749, 1.673, 9.153], [8.649, 0.193, 8.84]], "O": [[1.701, 3.141, 8.023], [2.015, 7.385, 9.976], [6.785, 3.198, 8.363], [3.916, 4.862, 4.606], [9.106, 6.483, 0.782], [7.422, 1.746, 5.241], [0.786, 2.957, 4.891], [9.734, 1.42, 9.684], [4.508, 2.225, 5.046], [8.551, 3.472, 3.47], [3.04, 5.013, 0.191], [6.62, 7.264, 5.34], [4.907, 0.539, 0.378], [9.167, 3.131, 7.122], [2.819, 9.616, 1.992], [7.09, 8.306, 0.889], [3.152, 0.129, 5.984], [4.46, 7.447, 1.023], [9.582, 8.811, 9.471], [8.435, 5.854, 4.055], [9.19, 6.911, 6.231], [1.424, 5.871, 7.737], [1.354, 8.513, 7.142], [7.837, 4.243, 1.038], [0.772, 9.677, 4.803], [9.245, 9.787, 1.91], [4.917, 1.336, 7.628], [5.21, 3.163, 0.116], [0.248, 2.126, 2.359], [7.361, 1.376, 2.129], [5.605, 9.241, 2.803], [3.753, 3.2, 2.603], [0.642, 4.752, 2.945], [8.303, 5.057, 8.764], [0.394, 4.327, 0.009], [2.103, 0.013, 9.288], [6.122, 3.676, 3.556], [6.37, 6.171, 2.345], [8.096, 0.013, 7.202], [8.065, 9.403, 4.536], [4.115, 7.773, 4.195], [7.364, 4.955, 6.341], [5.76, 9.913, 5.635], [6.023, 5.967, 9.802], [7.201, 0.675, 9.732], [2.68, 6.589, 2.421], [2.571, 2.159, 0.289], [0.914, 1.012, 7.1], [9.847, 7.735, 2.844], [1.464, 6.558, 4.866]], "Si": [[0.147, 3.304, 3.437], [6.104, 6.96, 0.981], [4.499, 3.506, 3.982], [7.941, 4.021, 7.52], [1.559, 9.886, 6.176], [9.063, 5.045, 0.163], [7.868, 6.309, 5.56], [2.988, 6.56, 0.845], [7.473, 0.241, 5.758], [4.539, 0.981, 6.121]]}}, "structure_relaxed_by_dft": {"cubic_cell_side_angstrom": 10.068, "positions_angstrom": {"Al": [[9.097, 1.381, 1.332], [1.249, 8.568, 8.997], [1.64, 4.688, 8.915], [9.632, 9.302, 3.613], [1.382, 1.659, 9.031], [3.658, 3.394, 0.894], [5.753, 8.456, 4.455], [3.076, 6.287, 4.147], [0.809, 6.877, 6.505], [0.685, 2.733, 6.567], [9.044, 8.173, 1.111], [3.938, 8.529, 2.567], [3.157, 0.469, 0.602], [6.402, 0.004, 1.313], [7.262, 2.297, 3.666], [6.535, 4.309, 9.77], [0.139, 6.24, 3.607], [7.436, 4.845, 2.873], [5.766, 1.667, 9.155], [8.664, 0.184, 8.834]], "O": [[1.719, 3.146, 8.018], [2.017, 7.38, 9.999], [6.814, 3.171, 8.352], [3.909, 4.853, 4.624], [9.077, 6.484, 0.78], [7.391, 1.762, 5.286], [0.811, 2.948, 4.866], [9.747, 1.418, 9.665], [4.505, 2.21, 5.029], [8.546, 3.469, 3.51], [3.041, 5.008, 0.184], [6.607, 7.264, 5.338], [4.914, 0.537, 0.38], [9.202, 3.19, 7.096], [2.793, 9.611, 1.98], [7.067, 8.311, 0.908], [3.159, 0.148, 5.998], [4.455, 7.443, 1.064], [9.592, 8.796, 9.456], [8.444, 5.866, 4.059], [9.171, 6.946, 6.249], [1.383, 5.885, 7.747], [1.362, 8.515, 7.138], [7.847, 4.24, 1.041], [0.811, 9.665, 4.79], [9.234, 9.788, 1.889], [4.933, 1.336, 7.625], [5.229, 3.168, 0.108], [0.227, 2.114, 2.348], [7.35, 1.381, 2.158], [5.582, 9.263, 2.828], [3.748, 3.204, 2.595], [0.615, 4.739, 2.917], [8.264, 5.047, 8.78], [0.387, 4.341, 10.064], [2.113, 0.003, 9.281], [6.113, 3.674, 3.559], [6.378, 6.163, 2.359], [8.103, 0.024, 7.2], [8.102, 9.441, 4.53], [4.089, 7.772, 4.191], [7.362, 4.965, 6.337], [5.772, 9.898, 5.633], [6.01, 5.961, 9.812], [7.236, 0.686, 9.761], [2.654, 6.545, 2.43], [2.587, 2.151, 0.278], [0.912, 1.019, 7.088], [9.87, 7.745, 2.831], [1.442, 6.526, 4.871]], "Si": [[0.14, 3.293, 3.433], [6.097, 6.951, 0.992], [4.493, 3.505, 3.984], [7.947, 4.022, 7.512], [1.567, 9.891, 6.174], [9.053, 5.046, 0.16], [7.866, 6.318, 5.558], [2.986, 6.542, 0.859], [7.487, 0.242, 5.753], [4.56, 0.978, 6.118]]}}, "run_times": ["a learned potential's quench at 7 K/ps in LAMMPS, 4 melts to a run, 4 runs (397 to 400 atoms): 4,119 to 4,486 s each on 4 vCPUs (AMD EPYC).", "a learned potential's quench of 6 small cells in LAMMPS (80 atoms): 161 s on 4 vCPUs (Intel Xeon).", "r²SCAN relaxation, 6 runs (80 atoms): 19 to 34 s each on 16 vCPUs (AMD EPYC, Intel Xeon).", "r²SCAN single point, 6 runs (80 atoms): 5 to 8 s each on 16 vCPUs (AMD EPYC, Intel Xeon).", "HSE06 single point, 6 runs (80 atoms): 10 to 19 s each on 16 vCPUs (AMD EPYC, Intel Xeon)."]}